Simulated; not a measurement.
{"material": "Pnnm In₄Se₃(010) on Ibam SiSe₂(010)", "family": "junctions of semiconductors and insulators", "design": {"substrate": "SiSe2", "film": "In4Se3", "fit": 1}, "method": "One abrupt interface between two stoichiometric slabs in vacuum, at 0 K, with the film strained to the substrate. Indices are on the axes of each space group's standard setting. Each crystal was relaxed beforehand in r²SCAN+rVV10 in VASP. The learned potential PET-MAD ranked its faces and endings, and with D3 chose the arrangement, and but for magnetic metals and some other magnets set the film's thinning and inner displacements and each slab's far face, which DFT holds as they are. r²SCAN+rVV10 in our DFT code (PAW, 480 eV, dipole correction) relaxed up to 6 Å on each side of the interface, and the same atoms of each slab alone, for up to three pairs of endings. The values are those of the pair with the highest work of separation less the cost of its two cuts, which is the potential's less what the bare slabs gain in DFT. Band edges are those of the unstrained bulk crystals in HSE06, plus any spin–orbit shift from r²SCAN in VASP, lined up by the atoms' potentials in each slab's middle, and followed to the interface along any field there.", "check_against_measurements": {"summary": "The valence offsets were compared with published measurements on 103 pairs, whatever face was measured, and the conduction offsets on 40, many of them derived from measured gaps. They were 0.91 and 0.93 eV off (root mean square). Half of the valence offsets were within 0.38 eV, but 19 missed by over 1 eV, and the worst by 3.9 eV. Sorted afterwards, those with a face that is said to be made neutral by a partly filled plane, or with a warning of a field, did no better than predicting no change, and those with a gap of over 6 eV were about 1.2 eV off. The work and the dipole are unchecked. About a fifth of the library was added after this comparison: most of its magnets, ordered alloys and semimetals, every crystal of over 24 atoms, and those with Pr, Nd or a noble gas.", "properties": {"valence offset": {"bar": "missed, with a mean error in a change of 0.92 eV, against a bar of 0.35 and 1.76 for predicting no change", "least_change_taken_as_resolved": "0.95 eV"}, "conduction offset": {"bar": "missed, with a mean error in a change of 0.70 eV, against a bar of 0.35 and 1.42 for predicting no change", "least_change_taken_as_resolved": "0.95 eV"}}}, "known_limit": "Our DFT code often warns that a k-mesh, which is shifted off Γ, lacks the crystal's symmetry. For 107 bulk crystals with that warning, the HSE06 gaps were within 0.1 eV of VASP's. Its effect on the slabs is untested.", "warnings": ["Only those faces of In₄Se₃ that have small cells were tried, so it may have one of lower energy.", "Nothing tests how far the two crystals would react in time, or whether this interface could be grown. Other faces, endings or oxygen contents can give very different values."], "substrate": {"formula": "SiSe2", "space_group": "Ibam", "lattice_lengths_A": [6.008, 9.642, 5.851], "face": "(010)", "cells_in_the_ending": 1, "outer_planes_before_relaxing": "Se₂, Si₂ at 1.2 Å, Se₂ at 2.4 Å", "on_the_relaxed_bare_face": "each element's outermost atom lies at a depth of 0.0 Å for Se and 1.2 Å for Si", "hse06_gap_eV": 2.66, "r2scan_rvv10_gap_without_spin_orbit_coupling_eV": 2.04, "spin_orbit_coupling_included": true, "bare_ionisation_energy_eV": 6.22, "bare_electron_affinity_eV": 3.56}, "film": {"formula": "In4Se3", "space_group": "Pnnm", "lattice_lengths_A": [12.372, 15.444, 4.085], "face": "(010)", "cells_in_the_ending": 1, "outer_planes_before_relaxing": "InSe, In at 1.7 Å, Se at 2.6 Å", "on_the_relaxed_bare_face": "each element's outermost atom lies at a depth of 0.0 Å for Se and 0.4 Å for In", "note": "The lattice lengths are the unstrained crystal's, and the bare levels the strained film's.", "hse06_gap_eV": 0.62, "r2scan_rvv10_gap_without_spin_orbit_coupling_eV": 0.45, "spin_orbit_coupling_included": true, "bare_ionisation_energy_eV": 4.88, "bare_electron_affinity_eV": 4.25}, "fit": "2 cells of In₄Se₃(010) on 3 of SiSe₂(010), with [001] along [101], in 105.4 Å² and 156 atoms; the film is strained by +3.6% and +0.7% in the plane and −2.2% along its normal", "values": {"valence_offset_eV": 1.59, "conduction_offset_eV": -0.44, "work_of_separation_J_per_m2": 0.19, "shortest_distance_across_A": 3.32, "interface_dipole_eV": 0.25, "alignment": "straddling (type I), with the lower conduction edge in In₄Se₃ and the higher valence edge in In₄Se₃"}, "standard_errors": {}, "definitions": {"valence_offset_eV": "The film's valence edge less the substrate's.", "conduction_offset_eV": "The film's conduction edge less the substrate's.", "work_of_separation_J_per_m2": "The energy to part the interface into two relaxed slabs, with the film still strained.", "shortest_distance_across_A": "The shortest distance between an atom of the substrate and one of the film.", "interface_dipole_eV": "How far joining raises the film's levels against the substrate's, from where a common vacuum level puts them."}, "search": ["the learned potential PET-MAD, with D3's dispersion, relaxed 32 placings, and has a work of separation of 0.23 J/m² for this one", "SiSe₂ ends, before relaxing and in one cell of its face, in Se₂, Si₂ at 1.2 Å, Se₂ at 2.4 Å", "In₄Se₃ ends, before relaxing and in one cell of its face, in InSe, In at 1.7 Å, Se at 2.6 Å"], "other_endings": [], "bonding": "shortest distance across 3.32 Å (In–Se, the film's atom first); contacts within 1.17 times their covalent radii and 0.7 Å of both atoms' shortest: none", "structure": {"cell_A": [[5.851, 6.008, 0.0], [-11.702, 6.008, 0.0], [0.0, 0.0, 57.6]], "symbols": "Se Se Si Si Se Se Se Se Si Si Se Se Se Se Si Si Se Se Se Se Si Si Se Se Se Se Si Si Se Se Se Se Si Si Se Se Se Se Si Si Se Se Se Se Si Si Se Se Se Se Si Si Se Se Se Se Si Si Se Se Se Se Si Si Se Se Se Se Si Si Se Se In Se In Se In In Se Se In In Se In Se In In Se In Se In In Se Se In In Se In Se In In Se In Se In In Se Se In In Se In Se In In Se In Se In In Se Se In In Se In Se In In Se In Se In In Se Se In In Se In Se In In Se In Se In In Se Se In In Se In Se In", "substrate_atoms": 72, "positions_from_the_learned_potential_A": [[-5.85, 10.27, 6.82], [-2.93, 7.78, 6.81], [-1.46, 9.02, 8.04], [-4.39, 9.02, 8.03], [-5.85, 7.75, 9.24], [-2.93, 10.29, 9.25], [-2.93, 7.29, 11.7], [-5.85, 10.73, 11.7], [-4.39, 6.01, 12.9], [-1.46, 6.01, 12.9], [-8.78, 4.73, 14.09], [-5.85, 7.29, 14.09], [-5.85, 10.29, 16.52], [-2.93, 7.73, 16.52], [-1.46, 9.01, 17.72], [-4.39, 9.01, 17.72], [-5.85, 7.73, 18.91], [-2.93, 10.29, 18.91], [-2.97, 7.28, 21.25], [-5.8, 10.75, 21.53], [-4.42, 6.02, 22.49], [-1.47, 5.96, 22.32], [-8.74, 4.91, 24.03], [-5.74, 7.33, 23.8], [-0.0, 4.27, 6.82], [-8.78, 7.78, 6.81], [-7.31, 9.02, 8.04], [1.46, 3.01, 8.03], [-0.0, 1.74, 9.24], [2.92, 4.28, 9.25], [-8.78, 7.29, 11.7], [-0.0, 4.73, 11.7], [-10.24, 6.01, 12.9], [-7.31, 6.01, 12.9], [2.93, 4.73, 14.09], [-0.0, 1.28, 14.09], [0.0, 4.29, 16.52], [-8.78, 7.73, 16.52], [-7.31, 9.01, 17.72], [1.46, 3.0, 17.72], [-0.0, 1.72, 18.91], [2.93, 4.29, 18.91], [-8.82, 7.35, 21.51], [0.07, 4.7, 21.21], [-10.24, 6.07, 22.75], [-7.32, 6.09, 22.7], [2.85, 4.81, 23.85], [-0.07, 1.27, 23.95], [-5.85, 4.27, 6.82], [-2.93, 1.77, 6.81], [-1.46, 3.01, 8.04], [-4.39, 3.01, 8.03], [-0.0, 7.75, 9.24], [-2.93, 4.28, 9.25], [2.93, 7.29, 11.7], [-5.85, 4.73, 11.7], [1.46, 6.01, 12.9], [4.39, 6.01, 12.9], [-2.93, 4.73, 14.09], [0.0, 7.29, 14.09], [-5.85, 4.29, 16.52], [-2.93, 1.72, 16.52], [-1.46, 3.0, 17.72], [-4.39, 3.0, 17.72], [-0.0, 7.73, 18.91], [-2.93, 4.29, 18.91], [3.0, 7.24, 21.32], [-5.97, 4.77, 21.41], [1.49, 6.0, 22.46], [4.39, 6.01, 22.66], [-2.9, 4.59, 23.47], [-0.06, 7.3, 23.55], [-6.48, 8.19, 50.42], [3.17, 4.19, 50.79], [1.52, 2.87, 49.21], [-8.37, 7.1, 48.16], [0.53, 3.89, 46.82], [-6.9, 8.61, 46.36], [-2.82, 7.4, 46.38], [2.97, 4.41, 45.61], [-1.13, 5.66, 45.35], [-2.24, 9.77, 45.14], [0.44, 7.04, 43.63], [1.24, 3.08, 43.25], [-8.35, 7.04, 43.29], [-1.34, 8.87, 42.68], [-6.79, 8.45, 41.65], [-2.71, 7.28, 41.04], [-0.6, 5.24, 41.07], [3.13, 4.28, 40.7], [-5.74, 7.38, 39.32], [1.75, 2.69, 38.98], [0.56, 6.88, 38.69], [-8.21, 6.88, 38.08], [-1.18, 8.7, 37.79], [0.1, 4.36, 37.45], [-2.72, 7.29, 36.07], [-6.45, 8.25, 35.7], [3.13, 4.29, 35.73], [-0.94, 5.45, 35.12], [1.58, 2.87, 34.09], [0.42, 7.05, 33.48], [-1.68, 9.09, 33.5], [-8.34, 7.05, 33.15], [0.67, 3.78, 31.63], [-6.97, 8.66, 31.43], [-2.87, 7.41, 31.15], [3.04, 4.4, 30.42], [-1.04, 5.59, 30.33], [-2.38, 9.9, 29.98], [0.42, 7.09, 28.59], [-1.38, 8.89, 27.6], [-2.77, 7.3, 26.05], [-0.71, 5.25, 26.06], [-9.41, 5.19, 50.42], [0.24, 1.19, 50.79], [4.44, 5.87, 49.21], [-5.44, 10.1, 48.16], [3.45, 6.89, 46.82], [-9.83, 5.6, 46.36], [-5.75, 4.4, 46.38], [0.04, 1.41, 45.61], [-4.06, 2.66, 45.35], [-5.17, 6.76, 45.14], [-2.48, 4.04, 43.63], [4.17, 6.09, 43.25], [-5.43, 10.04, 43.29], [-4.27, 5.87, 42.68], [-9.72, 5.45, 41.65], [-5.64, 4.28, 41.04], [-3.53, 2.24, 41.07], [0.2, 1.27, 40.7], [-2.82, 10.38, 39.32], [4.68, 5.69, 38.98], [-2.36, 3.88, 38.69], [-5.29, 9.89, 38.08], [-4.1, 5.7, 37.79], [3.03, 7.37, 37.45], [-5.65, 4.28, 36.07], [-9.38, 5.25, 35.7], [0.21, 1.28, 35.73], [-3.86, 2.45, 35.12], [4.51, 5.87, 34.09], [-2.5, 4.04, 33.48], [-4.6, 6.09, 33.5], [-5.41, 10.05, 33.15], [3.59, 6.78, 31.63], [-9.91, 5.66, 31.43], [-5.79, 4.4, 31.2], [0.1, 1.4, 30.41], [-3.98, 2.59, 30.36], [-5.32, 6.87, 29.97], [-2.55, 4.09, 28.61], [-4.36, 5.86, 27.57], [-5.59, 4.15, 26.0], [-3.46, 2.14, 26.26]], "relaxed_positions_A": [[-5.85, 10.27, 6.82], [-2.93, 7.78, 6.81], [-1.46, 9.02, 8.04], [-4.39, 9.02, 8.03], [-5.85, 7.75, 9.24], [-2.93, 10.29, 9.25], [-2.93, 7.29, 11.7], [-5.85, 10.73, 11.7], [-4.39, 6.01, 12.9], [-1.46, 6.01, 12.9], [-8.78, 4.73, 14.09], [-5.85, 7.29, 14.09], [-5.85, 10.29, 16.52], [-2.93, 7.73, 16.52], [-1.46, 9.01, 17.72], [-4.39, 9.01, 17.72], [-5.85, 7.73, 18.91], [-2.93, 10.29, 18.91], [-2.93, 7.28, 21.29], [-5.8, 10.74, 21.46], [-4.4, 6.01, 22.51], [-1.45, 5.95, 22.4], [-8.74, 4.88, 23.96], [-5.76, 7.34, 23.75], [-0.0, 4.27, 6.82], [-8.78, 7.78, 6.81], [-7.31, 9.02, 8.04], [1.46, 3.01, 8.03], [-0.0, 1.74, 9.24], [2.92, 4.28, 9.25], [-8.78, 7.29, 11.7], [0.0, 4.73, 11.7], [-10.24, 6.01, 12.9], [-7.31, 6.01, 12.9], [2.93, 4.73, 14.09], [0.0, 1.28, 14.09], [0.0, 4.29, 16.52], [-8.78, 7.73, 16.52], [-7.31, 9.01, 17.72], [1.46, 3.0, 17.72], [0.0, 1.72, 18.91], [2.93, 4.29, 18.91], [-8.8, 7.33, 21.44], [0.06, 4.69, 21.25], [-10.23, 6.05, 22.68], [-7.31, 6.09, 22.64], [2.89, 4.76, 23.81], [-0.04, 1.25, 23.9], [-5.85, 4.27, 6.82], [-2.93, 1.77, 6.81], [-1.46, 3.01, 8.04], [-4.39, 3.01, 8.03], [-0.0, 7.75, 9.24], [-2.93, 4.28, 9.25], [2.93, 7.29, 11.7], [-5.85, 4.73, 11.7], [1.46, 6.01, 12.9], [4.39, 6.01, 12.9], [-2.93, 4.73, 14.09], [0.0, 7.29, 14.09], [-5.85, 4.29, 16.52], [-2.93, 1.72, 16.52], [-1.46, 3.0, 17.72], [-4.39, 3.0, 17.72], [0.0, 7.73, 18.91], [-2.93, 4.29, 18.91], [2.99, 7.24, 21.33], [-5.93, 4.76, 21.38], [1.5, 5.98, 22.48], [4.41, 5.99, 22.62], [-2.9, 4.58, 23.52], [-0.02, 7.27, 23.62], [-6.52, 8.23, 50.37], [3.12, 4.23, 50.75], [1.48, 2.91, 49.16], [-8.41, 7.14, 48.11], [0.48, 3.93, 46.77], [-6.94, 8.65, 46.31], [-2.86, 7.44, 46.33], [2.93, 4.45, 45.56], [-1.17, 5.7, 45.3], [-2.28, 9.81, 45.09], [0.4, 7.08, 43.58], [1.2, 3.12, 43.2], [-8.39, 7.08, 43.24], [-1.39, 8.91, 42.63], [-6.83, 8.49, 41.6], [-2.75, 7.32, 40.99], [-0.65, 5.28, 41.02], [3.08, 4.32, 40.65], [-5.78, 7.42, 39.27], [1.71, 2.73, 38.94], [0.52, 6.92, 38.64], [-8.26, 6.92, 38.03], [-1.22, 8.74, 37.74], [0.06, 4.4, 37.41], [-2.77, 7.33, 36.02], [-6.5, 8.29, 35.65], [3.09, 4.33, 35.69], [-0.98, 5.49, 35.07], [1.54, 2.91, 34.05], [0.38, 7.08, 33.43], [-1.72, 9.13, 33.46], [-8.38, 7.09, 33.1], [0.68, 3.77, 31.54], [-7.0, 8.68, 31.39], [-2.86, 7.41, 31.07], [3.04, 4.39, 30.3], [-1.05, 5.59, 30.28], [-2.4, 9.92, 29.94], [0.42, 7.08, 28.48], [-1.4, 8.91, 27.57], [-2.77, 7.32, 25.99], [-0.74, 5.24, 26.15], [-9.45, 5.23, 50.37], [0.2, 1.23, 50.75], [4.4, 5.91, 49.16], [-5.49, 10.14, 48.11], [3.41, 6.93, 46.77], [-9.87, 5.64, 46.31], [-5.79, 4.44, 46.33], [0.0, 1.45, 45.56], [-4.1, 2.7, 45.3], [-5.21, 6.8, 45.09], [-2.52, 4.08, 43.58], [4.12, 6.13, 43.2], [-5.47, 10.08, 43.24], [-4.31, 5.9, 42.63], [-9.76, 5.49, 41.6], [-5.68, 4.32, 40.99], [-3.57, 2.28, 41.02], [0.16, 1.31, 40.65], [-2.86, 10.42, 39.27], [4.63, 5.73, 38.94], [-2.41, 3.92, 38.64], [-5.33, 9.93, 38.03], [-4.14, 5.74, 37.74], [2.99, 7.41, 37.41], [-5.69, 4.32, 36.02], [-9.42, 5.29, 35.65], [0.17, 1.32, 35.69], [-3.91, 2.49, 35.07], [4.46, 5.91, 34.05], [-2.54, 4.08, 33.43], [-4.65, 6.13, 33.46], [-5.45, 10.09, 33.1], [3.6, 6.77, 31.55], [-9.93, 5.68, 31.39], [-5.79, 4.4, 31.12], [0.1, 1.39, 30.31], [-3.99, 2.59, 30.3], [-5.34, 6.9, 29.93], [-2.56, 4.1, 28.51], [-4.38, 5.89, 27.53], [-5.63, 4.2, 25.94], [-3.54, 2.21, 26.26]], "largest_force_eV_per_A": 0.017}, "run_times": ["structure search with the learned potential PET-MAD and D3 (156 atoms): 308 s on 16 vCPUs (AMD EPYC).", "r²SCAN+rVV10 potentials and edges of a bulk crystal in our DFT code, 2 runs (6 to 28 atoms): 6 to 11 s each on 16 vCPUs (AMD EPYC).", "HSE06 band edges of a bulk crystal in our DFT code (6 atoms): 11 s on 16 vCPUs (AMD EPYC).", "HSE06 band edges of a bulk crystal in our DFT code (28 atoms): 13 s on 60 vCPUs (AMD EPYC).", "r²SCAN+rVV10 relaxation of a slab in our DFT code, 3 runs (72 to 156 atoms): 41 to 779 s each on 16 vCPUs (AMD EPYC, Intel Xeon).", "r²SCAN+rVV10 single point of a slab in our DFT code, 3 runs (72 to 156 atoms): 63 to 286 s each on 16 vCPUs (AMD EPYC, Intel Xeon)."]}